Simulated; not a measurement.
{"formula": "Sr6Al7O16F", "space_group": "I-42d", "property": "surface energy and band edges", "of": {"face": "(3 1 0)", "terminations": ["SrAl2O3, with AlO4 at 0.27 Å beneath it as cut", "Sr, with O at 0.27 Å beneath it as cut"]}, "method": {"name": "r²SCAN on a slab", "program": "dft"}, "notes": ["The cut breaks 10.1 Sr–O (2.47 to 2.94 Å) and 4.2 Al–O (1.75 to 1.79 Å) bonds per nm², for the two new faces together.", "The slab's two sides differ, so its energy and stress are their means, and any pair of numbers is in the order of the terminations.", "The slab is bare and stoichiometric. A learned potential (PET-OMat) chose its cut.", "The remaining notes are on the crystal's structure and ground state.", "The gap in r²SCAN is typically 20 to 30% too narrow, by our tests."], "caution": "Some of these results are doubtful; see the notes after them.", "values": {"mean_surface_energy_J_per_m2": null, "ionisation_energy_eV": null, "electron_affinity_eV": null}, "structure": {"cell": {"a": 12.376, "c": 12.187}, "sites": [["Sr", "8c", 0, 0, 0.2993], ["Sr", "8d", 0.1057, 0.25, 0.125], ["Sr", "8d", 0.6403, 0.25, 0.125], ["Al", "4a", 0, 0, 0], ["Al", "8d", 0.3731, 0.25, 0.125], ["Al", "16e", 0.0163, 0.7301, 0.392], ["O", "16e", 0.0378, 0.2021, 0.7262], ["O", "16e", 0.048, 0.6021, 0.3373], ["O", "16e", 0.0669, 0.1907, 0.3119], ["O", "16e", 0.1474, 0.7153, 0.8309], ["F", "4b", 0, 0, 0.5]], "relaxed_in": "r²SCAN", "starting_structure": "a guess, made by putting other elements into another crystal's structure, and relaxing or resizing it with learned potentials", "slab": {"atoms": 300, "thickness_A": 19.6, "surface_cell": {"a": 12.19, "b": 20.49, "gamma": 107.3}}}, "ground_state": {"method": "r²SCAN", "program": "dft", "energy_above_hull_meV_per_atom": 1, "magnetic_order": "none"}, "notes_on_the_results": {"notes": ["As cut, the slab has an electric field inside, from a polar cut or from charge that passes between its sides, and it wasn't relaxed. Another termination of this face needn't have one. Such a field tilts a slab's levels, and makes its energy depend on its thickness. So its figures are unreliable, and none is given as a value."], "on_the_method": {"known_error": "None applies, since it gives no value."}}, "run_times": {"this_property": ["The learned potential PET-OMat, first guess at the structure, which DFT may not use (60 atoms): 20 s on 4 vCPUs (AMD EPYC).", "The learned potential PET-OMat, screening and relaxations of candidate slabs, 6 runs: from 2.7 min (at most 128 atoms, 1 face) to 12 min (at most 200 atoms, 6 faces) on 16 vCPUs, summing to 45 min.", "r²SCAN single point, 21 runs: from 31 s (120 atoms, 4 k-points, cell with vacuum) to 28 min (180 atoms, 36 k-points, cell with vacuum) on 16 vCPUs, summing to 1.9 h.", "r²SCAN single point, 5 runs (60 atoms): from 70 s (16 k-points) to 2.2 min (14 k-points) on 4 vCPUs (Intel Xeon), summing to 7.7 min.", "r²SCAN single point (300 atoms, 15 k-points, cell with vacuum): 17 min on 32 vCPUs (Intel Xeon).", "r²SCAN relaxation in a fixed cell, 5 runs (cell with vacuum): from 75 s to 3.4 min (both of those: 120 atoms, 4 k-points, 8 steps) on 16 vCPUs, summing to 11 min.", "r²SCAN single point with band energies, 2 runs (180 atoms, bands at 14 k-points, cell with vacuum): 3.5 min (4 k-points) and 14 min (25 k-points) on 16 vCPUs.", "r²SCAN single point with band energies (60 atoms, 2×2×2 k-mesh, bands at 1 k-point): 32 s on 4 vCPUs (Intel Xeon).", "HSE06 single point (60 atoms, 2×2×2 k-mesh): 25 s on 32 vCPUs (Intel Xeon).", "HSE06 single point, 2 runs (120 atoms, 4 k-points, cell with vacuum): 4.3 to 7.2 min each on 16 vCPUs.", "Together these used 63 vCPU-hours.", "These runs were for 7 cuts of its faces together."]}}